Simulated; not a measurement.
{"formula": "V9S8", "space_group": "P1", "property": "a calculation that gave no result", "of": {"calculation": "a search for hops corrected by DFT", "settings": {"ion": "S", "by": "vacancy", "directions": 3}}, "method": {"name": "a search for hops corrected by DFT, for the crystal as relaxed in r²SCAN", "program": "UPET 0.3.1, and the DFT code"}, "notes": ["The remaining notes are on the crystal's structure and ground state.", "r²SCAN can choose the wrong magnetic order, or give one to a crystal that really has none."], "caution": "The crystal's structure or ground state is in some doubt; see the notes after the results.", "structure": {"cell": {"a": 6.93, "b": 6.479, "c": 6.722, "alpha": 87.77, "beta": 75.42, "gamma": 73.97}, "sites": [["V", "1a", 0, 0, 0], ["V", "1a", 0.0323, 0.6401, 0.2368], ["V", "1a", 0.1411, 0.8185, 0.6022], ["V", "1a", 0.1812, 0.4468, 0.8467], ["V", "1a", 0.368, 0.7227, 0.9215], ["V", "1a", 0.4922, 1.0349, 0.006], ["V", "1a", 0.5357, 0.6429, 0.2444], ["V", "1a", 0.6436, 0.8129, 0.6068], ["V", "1a", 0.8158, 0.7219, 0.9168], ["S", "1a", 0.2119, 0.9256, 0.2532], ["S", "1a", 0.3024, 0.0659, 0.7354], ["S", "1a", 0.3701, 0.4041, 0.1237], ["S", "1a", 0.4626, 0.537, 0.59], ["S", "1a", 0.7017, 0.931, 0.2573], ["S", "1a", 0.7951, 0.0646, 0.7405], ["S", "1a", 0.8755, 0.3964, 0.1113], ["S", "1a", 0.9711, 0.5392, 0.5873]], "relaxed_in": "r²SCAN", "starting_structure": "a guess, made by putting other elements into another crystal's structure, and relaxing or resizing it with learned potentials"}, "ground_state": {"method": "r²SCAN", "program": "dft", "energy_above_hull_meV_per_atom": 137, "magnetic_order": "antiferromagnetic"}, "notes_on_the_results": {"notes": ["No barrier is given for S by vacancies in all three directions, since DFT didn't settle the saddle in 10 steps from the learned potential's structure. The search ran in the learned potential PET-OMat, in a supercell of 68 atoms that repeats every 9.5 Å, with the crystal's lattice held. The vacancy is made by removing S²⁻, against a uniform background charge. The crystal's gap is too narrow to tell whether the vacancy keeps that charge, or passes some of it to the bands. As the potential relaxes it in this supercell, without DFT, the vacancy is lowest at S6. It is 0.47 eV higher at S2, 0.51 eV higher at S1, 0.56 eV higher at S7 and 0.62 eV higher at S5. Energies are counted from the vacancy's lowest form, and the potential's values, in the same supercell, are in brackets. Those values and all of the potential's other figures below come from structures that the potential relaxed and DFT didn't. The vacancy's hops calculated in r²SCAN are one from S6 to S2, of 3.51 Å along a, with its saddle at 2.61 eV (1.92); one from S6 to S5, of 3.65 Å, at 2.66 eV (2.11); one from S6 to S1, of 3.73 Å, at 2.83 eV (2.14); one from S6 to S7, of 3.59 Å, at 2.84 eV (2.34); one from S6 to S3, of 3.63 Å, at 2.93 eV (2.48); one from S1 to S5, of 3.52 Å along a, at 3.13 eV (1.88). DFT's steps broke off before they had settled the saddle at 3.13 eV, so that energy is only the last step's, and is no result. The potential's own energies, on structures that it relaxed and DFT didn't, give 2.34 eV in this supercell. Taken as they stand, DFT's give a path in all three directions at 2.84 eV. That figure comes from a run that broke down, so it is no result. The path also needs 3 other kinds of hop, with lower saddles, which only the potential calculated. In the supercell the potential has 1.92 eV for the saddle that limits its own easiest path, and on the same structures, with no atom moved, a second potential, MACE-MPA-0, has 1.59 eV.", "The remaining notes are on the crystal's structure and ground state.", "The crystal's relaxation moved far from the starting structure.", "Calculated moments can open a gap as narrow as this crystal's in one that is really a metal, as r²SCAN's do in TaSe₂, though a real gap may also be wider."]}, "run_times": {"this_calculation": ["The learned potential PET-OMat, relaxations and nudged elastic bands for a vacancy's hops, then single points of the smaller cell in MACE-MPA-0 (67 atoms, at least 41 paths, minima and saddles relaxed again with 271 atoms): 34 min on 16 vCPUs (Intel Xeon).", "The learned potential PET-OMat, finite-difference Hessian to precondition DFT's steps, 7 runs (67 atoms): 34 to 71 s each on 4 vCPUs, summing to 6.0 min.", "r²SCAN single point, 51 runs (67 atoms, 4 k-points, spin-polarised, charged cell): 21 to 64 s each on 16 vCPUs, summing to 27 min.", "Together these used 17 vCPU-hours."]}}